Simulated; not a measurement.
{"series": "Wet etching by two HF, with 3 further water molecules: Si–H, with SiH₃ or OSiH₃ on the centre", "what_changes": "the number of OSiH₃ groups on the centre", "about": "These values are gathered from the members' own records, and the series may have further members that aren't given here. A pair of members is compared in the methods that have both. The methods disagree on it if two put it in opposite orders, each by more than any stated margin, and it's otherwise too close to tell if one is within that margin. Signs are counted likewise. A percentage is null where the mean size is within the margin. Agreement between methods doesn't show that they're right.", "quantities": [{"quantity": "the free-energy barrier at 25 °C, in kJ/mol, as the largest rise from the separate reactants, their complex or an intermediate", "methods_and_checks": ["Each cluster is a free molecule, whose name gives the bond that breaks after a dash, or as atoms 1 and 2 of its SMILES, and one step's rate isn't a film's etch rate. The functionals' values are def2-TZVPD single points by PySCF 2.15.1, in SMD water unless another continuum is named, on B3LYP-D4's structures, which a learned potential proposed, and with B3LYP-D4's vibrations. Any CCSD(T) is Psi4 1.11's DLPNO, with MP2's correction to the basis limit and ωB97M-V's solvation. The separate reactants are the cluster alone, and the etchant with its waters, each at 1 mol/L but for water, which is pure. Every method's barrier is along the path whose top is the lowest found by ωB97M-V, though it may start from a minimum beside that path, and every method's highest free energy is on that same path, which needn't be the lowest by the other methods. These calculations missed their check against measurements. ωB97M-V's barriers are 13 kJ/mol (17%) off on average for molecules in water, and order 49 of 53 clearly different pairs rightly, but its differences are about as far off as the measured ones are large. Against films' etch rates it's 27 kJ/mol (30%) off for Si, Ge and their compounds, and 44 (54%) too low for metals' oxides. It orders only 24 of 35 clear pairs of films rightly, and wrongly makes nitride faster than silica in dilute HF, and Ge slower than Si in H₂O₂.", "The etchant's parts start together, and the cost of bringing them together from a dilute bath is left out."], "members": [{"member": "Si(SiH₃)₃–H", "note": "Direct. Its zero leaves out the coming together of HF and HF from a dilute bath, whose free energy is +4 kJ/mol by ωB97M-V at 1 mol/L, from three waters round each.", "ωB97M-V": 101.2, "PBE0-D3(BJ)": 101.0, "r²SCAN-D4": 89.9, "LC-ωPBE-D3(BJ)": 105.2, "CCSD(T)": 118.0, "ωB97M-V in C-PCM": 114.1}, {"member": "Si(OSiH₃)₃–H", "note": "Associative. Its zero leaves out the coming together of HF and HF from a dilute bath, whose free energy is +4 kJ/mol by ωB97M-V at 1 mol/L, from three waters round each.", "ωB97M-V": 91.5, "PBE0-D3(BJ)": 91.6, "r²SCAN-D4": 74.9, "LC-ωPBE-D3(BJ)": 94.8, "ωB97M-V in C-PCM": 105.8}], "agreement": {"margin": 4.0, "all methods": {"on_each_member's_sign": {"agree": 2, "disagree": 0}, "on_each_pair's_order": {"agree": 1, "disagree": 0}}, "PBE0-D3(BJ) against ωB97M-V": {"on_each_member's_sign": {"agree": 2, "disagree": 0}, "on_each_pair's_order": {"agree": 1, "disagree": 0}, "mean_difference": -0.05, "mean_absolute_difference_as_percent_of_the_mean_size": 0.2, "mean_absolute_difference_in_changes_between_members_as_percent_of_their_mean_size": 3.1}, "r²SCAN-D4 against ωB97M-V": {"on_each_member's_sign": {"agree": 2, "disagree": 0}, "on_each_pair's_order": {"agree": 1, "disagree": 0}, "mean_difference": -13.9, "mean_absolute_difference_as_percent_of_the_mean_size": 14.5, "mean_absolute_difference_in_changes_between_members_as_percent_of_their_mean_size": 54.6}, "LC-ωPBE-D3(BJ) against ωB97M-V": {"on_each_member's_sign": {"agree": 2, "disagree": 0}, "on_each_pair's_order": {"agree": 1, "disagree": 0}, "mean_difference": 3.65, "mean_absolute_difference_as_percent_of_the_mean_size": 3.8, "mean_absolute_difference_in_changes_between_members_as_percent_of_their_mean_size": 7.2}, "ωB97M-V in C-PCM against ωB97M-V": {"on_each_member's_sign": {"agree": 2, "disagree": 0}, "on_each_pair's_order": {"agree": 1, "disagree": 0}, "mean_difference": 13.6, "mean_absolute_difference_as_percent_of_the_mean_size": 14.1, "mean_absolute_difference_in_changes_between_members_as_percent_of_their_mean_size": 14.4}}}, {"quantity": "the path's highest free energy above the separate reactants at 25 °C, in kJ/mol", "methods_and_checks": ["Each cluster is a free molecule, whose name gives the bond that breaks after a dash, or as atoms 1 and 2 of its SMILES, and one step's rate isn't a film's etch rate. The functionals' values are def2-TZVPD single points by PySCF 2.15.1, in SMD water unless another continuum is named, on B3LYP-D4's structures, which a learned potential proposed, and with B3LYP-D4's vibrations. Any CCSD(T) is Psi4 1.11's DLPNO, with MP2's correction to the basis limit and ωB97M-V's solvation. The separate reactants are the cluster alone, and the etchant with its waters, each at 1 mol/L but for water, which is pure. Every method's barrier is along the path whose top is the lowest found by ωB97M-V, though it may start from a minimum beside that path, and every method's highest free energy is on that same path, which needn't be the lowest by the other methods. These calculations missed their check against measurements. ωB97M-V's barriers are 13 kJ/mol (17%) off on average for molecules in water, and order 49 of 53 clearly different pairs rightly, but its differences are about as far off as the measured ones are large. Against films' etch rates it's 27 kJ/mol (30%) off for Si, Ge and their compounds, and 44 (54%) too low for metals' oxides. It orders only 24 of 35 clear pairs of films rightly, and wrongly makes nitride faster than silica in dilute HF, and Ge slower than Si in H₂O₂.", "The etchant's parts start together, and the cost of bringing them together from a dilute bath is left out."], "members": [{"member": "Si(SiH₃)₃–H", "ωB97M-V": 101.2, "PBE0-D3(BJ)": 101.0, "r²SCAN-D4": 89.9, "LC-ωPBE-D3(BJ)": 105.2, "CCSD(T)": 118.0, "ωB97M-V in C-PCM": 114.1}, {"member": "Si(OSiH₃)₃–H", "ωB97M-V": 91.5, "PBE0-D3(BJ)": 91.6, "r²SCAN-D4": 74.9, "LC-ωPBE-D3(BJ)": 94.8, "ωB97M-V in C-PCM": 105.8}], "agreement": {"margin": 4.0, "all methods": {"on_each_member's_sign": {"agree": 2, "disagree": 0}, "on_each_pair's_order": {"agree": 1, "disagree": 0}}, "PBE0-D3(BJ) against ωB97M-V": {"on_each_member's_sign": {"agree": 2, "disagree": 0}, "on_each_pair's_order": {"agree": 1, "disagree": 0}, "mean_difference": -0.05, "mean_absolute_difference_as_percent_of_the_mean_size": 0.2, "mean_absolute_difference_in_changes_between_members_as_percent_of_their_mean_size": 3.1}, "r²SCAN-D4 against ωB97M-V": {"on_each_member's_sign": {"agree": 2, "disagree": 0}, "on_each_pair's_order": {"agree": 1, "disagree": 0}, "mean_difference": -13.9, "mean_absolute_difference_as_percent_of_the_mean_size": 14.5, "mean_absolute_difference_in_changes_between_members_as_percent_of_their_mean_size": 54.6}, "LC-ωPBE-D3(BJ) against ωB97M-V": {"on_each_member's_sign": {"agree": 2, "disagree": 0}, "on_each_pair's_order": {"agree": 1, "disagree": 0}, "mean_difference": 3.65, "mean_absolute_difference_as_percent_of_the_mean_size": 3.8, "mean_absolute_difference_in_changes_between_members_as_percent_of_their_mean_size": 7.2}, "ωB97M-V in C-PCM against ωB97M-V": {"on_each_member's_sign": {"agree": 2, "disagree": 0}, "on_each_pair's_order": {"agree": 1, "disagree": 0}, "mean_difference": 13.6, "mean_absolute_difference_as_percent_of_the_mean_size": 14.1, "mean_absolute_difference_in_changes_between_members_as_percent_of_their_mean_size": 14.4}}}]}